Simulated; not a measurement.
{"interface": "coincidence interface of Si-terminated CoSi2(111) with Al-terminated α-Al2O3(0001)", "series": ["Clean interfaces of Si-terminated CoSi2(111) with liners and caps", "Clean interfaces of conductors with Al-terminated α-Al2O3(0001)"], "method": "Plane-wave PAW r²SCAN, at 0 K, with a smooth cutoff centred on 540 eV. The cell is a slab of 188 atoms and 86 Å², with one interface, a dipole correction and 10 Å of vacuum (13 Å in its single points). Its outer faces are bare and free, since a second interface, or a face of the oxide that is held as cut, trades charge with the first across so thin an oxide. The wire, CoSi2, has its own lattice, and its partner is strained to fit. All atoms were relaxed with 3×3 k-points in the plane and 0.25 eV of Gaussian smearing. The works are from single points with 4×4 k-points and 0.2 eV, extrapolated to no smearing, each with a search for lower electronic states, magnetic ones included. A parted cell has 13 Å of vacuum at its cut and 10 Å between its outer faces, and was shaken and relaxed, with one atom of each slab held. No reconstruction of a bare face was searched for. r²SCAN+rVV10, PBEsol and RPBE are single points on those structures, scaled to their own volumes of CoSi2.", "search": "The learned potentials PET-MAD-XS and PET-MAD proposed forms of a slab, in six independent searches. They made 208 relaxations and 336 short anneals, over translations of one crystal and over the number of CoSi2 formula units at the interface. DFT's low forms then had 44 anneals of 20 or 40 ps on another learned potential. Those forms include 9 from our other searches of this interface, which had the oxide's back face held as cut, or a thicker oxide. The orientation and the partner's termination were chosen, and not searched. The interface was kept sharp, so mixing and reaction weren't tried. The wire's termination was chosen too, and it kept its formula, though a real interface may be richer in one of its elements. r²SCAN relaxed 36 of the forms. The lowest (on the finer mesh, where several were close), or a more symmetric one within 0.03 eV of it, was given the wire's other layers, shaken and relaxed again. So were 2 rivals, and the choice was made again among those. Exchanges of the wire's unlike atoms, as the potential proposed, then gave nothing over 0.05 eV lower.", "known_errors": "The wire's thickness wasn't tested. A real liner is often amorphous, off its formula or mixed with the wire, and a small cell has no widely spaced misfit dislocations.", "lab_check": "This sort missed its lab check, of works of adhesion. Differences between pairs were off by 1.35 J/m², or 143% of their measured size. Ours was the weakest of the one to three interfaces that we calculated for a pair. Those are at 0 K, and their bare faces can be far more reactive than real ones, while most measurements were made hot.", "doubts": ["The partner is strained by up to 4.5%, which a thick film wouldn't be.", "Some of these results are doubtful; see the notes after them."], "works": {"about": "The work of adhesion parts the two materials, and leaves a perfect face of CoSi2, for which any atoms come from or go to its bulk. Where the interface had moved the partner's atoms far, its face was also relaxed as cut, and the lower one counts. The work of separation leaves each face with the atoms that it had at the interface, in the nearest minimum, which needn't be their lowest. The last work parts the wire itself, and leaves its 24 nearest atoms in the cell on the partner, in the nearest minimum. The cut just behind its first, partial layer wasn't tried, and may be weaker.", "work_of_adhesion_J_m2": {"r²SCAN": 0.72, "r²SCAN+rVV10": 1.05, "PBEsol": 0.73, "RPBE": 0.3}, "work_of_separation_J_m2": {"r²SCAN": 0.87, "r²SCAN+rVV10": 1.2, "PBEsol": 0.89, "RPBE": 0.43}, "work_of_parting_within_the_wire_J_m2": {"r²SCAN": 3.19, "r²SCAN+rVV10": 3.65, "PBEsol": 3.37, "RPBE": 2.52}, "weaker_cut_by_the_works_of_separation_and_of_parting": {"between the materials": ["r²SCAN", "r²SCAN+rVV10", "PBEsol", "RPBE"]}}, "r²SCAN": {"surface_cells_of_wire_and_partner": [7, 4], "angle_between_their_shortest_lattice_vectors_deg": 19.1, "wire_strain_percent": 0, "partner_principal_strains_percent": [4.5, 4.5], "wire_thickness_A": 15.2, "partner_thickness_A": 7.4, "wire_atoms_in_a_full_layer": 21, "wire_atoms_added_at_the_interface": 3, "wires_outer_layers": [{"atoms": 2, "spacing_from_the_partners_first_layer_A": 0.45}, {"atoms": 22, "spacing_from_the_partners_first_layer_A": 2.69}], "pairs_across_the_interface": {"Co-Al": {"shortest_A": 2.39, "within_2.96_A": {"pairs_per_nm2": 4.7, "mean_A": 2.54}}, "Co-O": {"shortest_A": 2.45}, "Si-Al": {"shortest_A": 2.37, "within_2.78_A": {"pairs_per_nm2": 4.7, "mean_A": 2.58}}, "Si-O": {"shortest_A": 1.69, "within_2.12_A": {"pairs_per_nm2": 5.8, "mean_A": 1.74}}}, "a_layer_of_the_wire": "It has 3 planes, over which its values are means. The outermost plane is 1.60 Å from the partner's first layer.", "thicknesses": "They're between each material's outermost atoms.", "layers": {"the wire's first layer": {"Si": {"atoms": 2, "bader_charge_e": 1.96, "range_of_heights_A": 0.14}}, "the wire's second layer": {"Co": {"atoms": 8, "bader_charge_e": -1.16, "range_of_heights_A": 1.41}, "Si": {"atoms": 14, "bader_charge_e": 0.45, "range_of_heights_A": 1.54}}, "the partner's first layer": {"Al": {"atoms": 4, "bader_charge_e": 2.37, "range_of_heights_A": 0.19}}, "the wire's middle": {"Co": {"atoms": 7, "bader_charge_e": -1.17}, "Si": {"atoms": 14, "bader_charge_e": 0.57}}, "the partner's middle": {"Al": {"atoms": 8, "bader_charge_e": 2.59}, "O": {"atoms": 24, "bader_charge_e": -1.73}}}, "work_functions_of_the_bare_faces_eV": {"wire": 5.23}, "with_more_or_fewer_of_the_wires_atoms": {"about": "These are on the relaxations' mesh, with atoms taken from or given to bulk CoSi2. The search's slabs have only about 8 Å of the wire, with a free face, and could slide and rebuild.", "lowest_slab_found_by_atoms_added_eV": {"-3": 1.31, "+3": 0.0}, "the_likeliest_of_those_with_the_whole_wire_eV": {"0": 0.91, "+3": 0.0}}}, "structure": {"about": "The slab's repeat, relaxed in r²SCAN, in Å. The interface is at z = 16.55, with the wire below it, and x is the wire's [-101].", "cell": [[9.396, 3.255, 0.0], [-7.517, 6.51, 0.0], [0.0, 0.0, 33.096]], "atoms": ["Si 3.697 5.990 1.722", "Si 1.817 9.246 1.723", "Si 1.817 2.735 1.723", "Si -3.820 5.991 1.724", "Si -1.941 2.736 1.725", "Si -0.062 5.992 1.726", "Si 5.576 2.736 1.726", "Co 3.697 8.160 2.372", "Co 1.817 4.905 2.372", "Co -0.062 1.650 2.374", "Co 5.577 4.906 2.376", "Co 3.696 1.650 2.376", "Co -0.063 8.162 2.378", "Co -1.941 4.906 2.379", "Si 3.696 3.821 3.135", "Si -3.821 3.821 3.137", "Si -5.701 7.075 3.137", "Si -0.062 3.820 3.137", "Si -1.941 7.076 3.137", "Si 1.817 7.076 3.137", "Si 7.456 3.821 3.139", "Si 3.696 8.159 4.657", "Si 1.817 4.906 4.657", "Si -0.061 1.650 4.660", "Si 3.696 1.649 4.660", "Si 5.577 4.905 4.661", "Si -1.941 4.906 4.663", "Si -0.062 8.162 4.663", "Co 3.697 3.820 5.439", "Co 1.816 7.075 5.441", "Co -0.061 3.821 5.441", "Co -3.820 3.821 5.442", "Co -5.700 7.072 5.442", "Co -1.941 7.077 5.443", "Co 7.457 3.823 5.446", "Si 1.818 2.734 6.181", "Si 3.696 5.990 6.182", "Si 5.576 2.737 6.187", "Si -3.819 5.990 6.190", "Si 1.816 9.243 6.192", "Si -0.063 5.990 6.192", "Si -1.941 2.738 6.193", "Si 3.696 3.820 7.741", "Si 1.814 7.071 7.742", "Si -0.062 3.824 7.743", "Si -5.699 7.066 7.744", "Si -3.818 3.823 7.745", "Si -1.941 7.080 7.745", "Si 7.457 3.824 7.749", "Co 1.819 2.728 8.482", "Co 3.699 5.990 8.483", "Co 5.576 2.741 8.492", "Co -3.814 5.991 8.496", "Co -0.070 5.992 8.497", "Co 1.815 9.236 8.499", "Co -1.940 2.745 8.501", "Si 1.816 4.904 9.246", "Si -0.062 1.647 9.249", "Si 3.702 8.158 9.264", "Si 3.698 1.650 9.270", "Si 5.577 4.910 9.270", "Si -0.068 8.160 9.278", "Si -1.940 4.909 9.296", "Si 1.816 2.728 10.775", "Si 3.700 5.994 10.778", "Si 5.570 2.743 10.785", "Si -3.806 5.997 10.790", "Si 1.814 9.226 10.791", "Si -1.942 2.750 10.794", "Si -0.069 5.990 10.794", "Co 1.817 4.898 11.535", "Co -0.066 1.640 11.545", "Co 3.720 8.159 11.573", "Co 5.578 4.919 11.583", "Co 3.700 1.655 11.585", "Co -0.088 8.157 11.596", "Co -1.941 4.916 11.632", "Si 1.817 7.072 12.289", "Si 3.692 3.828 12.312", "Si -5.693 7.069 12.317", "Si 7.446 3.813 12.319", "Si -0.056 3.819 12.325", "Si -3.808 3.829 12.367", "Si -1.955 7.079 12.381", "Si -0.067 1.613 13.736", "Si 1.799 4.908 13.785", "Si -5.673 4.913 13.823", "Si 5.590 4.934 13.830", "Si 3.676 1.640 13.838", "Si -0.094 8.137 13.864", "Si -1.929 4.934 13.915", "Co 1.810 7.070 14.587", "Co -0.013 3.794 14.678", "Co -5.694 7.042 14.715", "Co 3.708 3.850 14.736", "Co 7.418 3.820 14.739", "Co -3.800 3.792 14.850", "Co -2.009 7.114 14.856", "Si 3.659 6.068 15.128", "Si 1.832 2.712 15.174", "Si 5.586 2.747 15.201", "Si 1.829 9.160 15.218", "Si -1.890 2.797 15.251", "Si -0.050 5.994 15.262", "Si -3.845 5.961 15.279", "Co -0.103 1.551 16.000", "Si 3.735 4.065 16.822", "Si 7.560 3.842 16.966", "Al -3.609 3.230 17.280", "Al -6.059 6.781 17.289", "Al -2.804 7.650 17.344", "Al 0.830 5.018 17.469", "O 4.371 5.413 17.816", "O 2.353 4.050 17.843", "O 4.558 2.966 17.866", "O 7.063 5.094 18.140", "O -4.456 7.237 18.153", "O 7.432 2.709 18.217", "O 3.346 8.468 18.236", "O 1.303 6.549 18.304", "O -3.252 4.623 18.315", "O 0.665 1.629 18.322", "O -0.537 4.255 18.322", "O -1.585 6.818 18.331", "Al -0.071 7.514 18.997", "Al -0.737 2.607 19.008", "Al -4.505 5.622 19.101", "Al 3.773 4.203 19.183", "Al -1.768 5.232 19.333", "Al 2.689 7.149 19.369", "Al 1.890 1.873 19.665", "Al 6.738 3.685 19.668", "O 5.260 4.637 20.287", "O 3.455 2.678 20.292", "O 2.686 5.207 20.303", "O -2.007 3.500 20.340", "O 4.413 7.512 20.341", "O 1.416 8.058 20.351", "O -1.118 1.082 20.382", "O -1.148 8.494 20.382", "O -3.253 6.282 20.382", "O -0.251 5.985 20.392", "O 0.606 3.065 20.406", "O -5.819 6.779 20.474", "Al 0.986 4.780 21.148", "Al 5.695 6.378 21.150", "Al -2.789 7.949 21.174", "Al 1.920 9.622 21.245", "Al 0.025 7.443 21.622", "Al -0.894 2.592 21.629", "Al -4.671 5.815 21.665", "Al 3.779 4.212 21.710", "O 4.976 2.998 22.495", "O -3.458 4.603 22.495", "O 4.245 5.832 22.499", "O 6.848 5.355 22.500", "O 1.265 6.264 22.501", "O -1.621 7.010 22.513", "O 2.159 3.764 22.514", "O -0.470 4.217 22.523", "O -4.234 7.480 22.526", "O 0.457 9.094 22.542", "O 3.085 8.615 22.554", "O 0.297 1.383 22.565", "Al -1.844 5.276 23.510", "Al 2.849 6.915 23.531", "Al 6.611 3.652 23.537", "Al 1.911 2.025 23.553", "Al 5.673 6.358 23.785", "Al 0.974 4.743 23.791", "Al -2.796 7.991 23.798", "Al 1.909 9.620 23.852", "O -2.181 3.720 24.575", "Al -0.896 2.570 24.578", "O -0.332 5.775 24.579", "O -3.029 6.340 24.587", "O 5.427 4.719 24.595", "O -1.259 8.612 24.595", "O 4.372 7.383 24.596", "O 2.519 5.357 24.596", "Al 0.023 7.459 24.602", "O 0.745 3.105 24.604", "O 3.428 2.515 24.611", "O 8.117 4.142 24.621", "O 1.667 7.973 24.623", "O -5.936 6.976 24.628", "Al -4.666 5.811 24.647", "Al 3.789 4.197 24.669"]}, "notes_on_the_results": {"doubts": ["For the parted cell the DFT code warned of lost_moment (in PBEsol and RPBE)."]}, "run_times": ["r²SCAN relaxation of a bulk crystal, in the DFT code, 2 runs (12 to 30 atoms): 14 to 17 s each on 8 vCPUs (AMD EPYC).", "search for the interface's forms with the learned potentials PET-MAD-XS and PET-MAD, 6 runs (143 atoms): 1,105 to 2,226 s each on 16 vCPUs (AMD EPYC, Intel Xeon).", "r²SCAN relaxation, in the DFT code, 33 runs (140 to 188 atoms): 44 to 989 s each on 32 vCPUs (AMD EPYC, Intel Xeon).", "r²SCAN relaxation, in the DFT code, 11 runs (140 to 146 atoms): 13 to 25 s each on one H100.", "anneals by molecular dynamics, and relaxations with a learned potential, and not DFT, 7 runs (140 to 146 atoms): 126 to 746 s each on one shared H100.", "r²SCAN single point, in the DFT code, 6 runs (146 to 188 atoms): 10 to 72 s each on one H100.", "search for rearranged first layers with the learned potential PET-MAD (188 atoms): 458 s on 16 vCPUs (Intel Xeon).", "search for exchanges of unlike atoms with the learned potential PET-MAD (188 atoms): 502 s on 16 vCPUs (Intel Xeon).", "r²SCAN single point, in the DFT code, 5 runs (185 to 188 atoms): 899 to 2,544 s each on 32 vCPUs (AMD EPYC, Intel Xeon).", "r²SCAN+rVV10 relaxation of a bulk crystal, in the DFT code (12 atoms): 16 s on 8 vCPUs (AMD EPYC).", "r²SCAN+rVV10 single point, in the DFT code, 5 runs (185 to 188 atoms): 955 to 1,873 s each on 32 vCPUs (Intel Xeon).", "PBEsol relaxation of a bulk crystal, in the DFT code (12 atoms): 16 s on 8 vCPUs (AMD EPYC).", "PBEsol single point, in the DFT code (188 atoms): 33 s on one H100.", "RPBE relaxation of a bulk crystal, in the DFT code (12 atoms): 16 s on 8 vCPUs (AMD EPYC).", "RPBE single point, in the DFT code (188 atoms): 42 s on one H100.", "PBEsol single point, in the DFT code, 4 runs (185 to 188 atoms): 539 to 681 s each on 32 vCPUs (Intel Xeon).", "RPBE single point, in the DFT code, 4 runs (185 to 188 atoms): 417 to 680 s each on 32 vCPUs (AMD EPYC, Intel Xeon)."]}